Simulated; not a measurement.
{"material": "I4/mmm Ba₃In₂O₆(001) on Fm-3m MgSe(100)", "family": "junctions of semiconductors and insulators", "design": {"substrate": "MgSe", "film": "Ba3In2O6", "fit": 1}, "method": "One abrupt interface between two stoichiometric slabs in vacuum, at 0 K, with the film strained to the substrate. Indices are on the axes of each space group's standard setting. Each crystal was relaxed beforehand in r²SCAN+rVV10 in VASP. The learned potential PET-MAD ranked its faces and endings, and with D3 chose the arrangement, and but for magnetic metals and some other magnets set the film's thinning and inner displacements and each slab's far face, which DFT holds as they are. r²SCAN+rVV10 in our DFT code (PAW, 480 eV, dipole correction) relaxed up to 6 Å on each side of the interface, and the same atoms of each slab alone, for up to three pairs of endings. The values are those of the pair with the highest work of separation less the cost of its two cuts, which is the potential's less what the bare slabs gain in DFT. Band edges are those of the unstrained bulk crystals in HSE06, plus any spin–orbit shift from r²SCAN in VASP, lined up by the atoms' potentials in each slab's middle, and followed to the interface along any field there.", "check_against_measurements": {"summary": "The valence offsets were compared with published measurements on 103 pairs, whatever face was measured, and the conduction offsets on 40, many of them derived from measured gaps. They were 0.91 and 0.93 eV off (root mean square). Half of the valence offsets were within 0.38 eV, but 19 missed by over 1 eV, and the worst by 3.9 eV. Sorted afterwards, those with a face that is said to be made neutral by a partly filled plane, or with a warning of a field, did no better than predicting no change, and those with a gap of over 6 eV were about 1.2 eV off. The work and the dipole are unchecked. About a fifth of the library was added after this comparison: most of its magnets, ordered alloys and semimetals, every crystal of over 24 atoms, and those with Pr, Nd or a noble gas.", "properties": {"valence offset": {"bar": "missed, with a mean error in a change of 0.92 eV, against a bar of 0.35 and 1.76 for predicting no change", "least_change_taken_as_resolved": "0.95 eV"}, "conduction offset": {"bar": "missed, with a mean error in a change of 0.70 eV, against a bar of 0.35 and 1.42 for predicting no change", "least_change_taken_as_resolved": "0.95 eV"}}}, "known_limit": "Our DFT code often warns that a k-mesh, which is shifted off Γ, lacks the crystal's symmetry. For 107 bulk crystals with that warning, the HSE06 gaps were within 0.1 eV of VASP's. Its effect on the slabs is untested.", "warnings": ["Nothing tests how far the two crystals would react in time, or whether this interface could be grown. Other faces, endings or oxygen contents can give very different values."], "caution": "Some of these results are doubtful; see the notes after them.", "substrate": {"formula": "MgSe", "space_group": "Fm-3m", "lattice_lengths_A": [5.451, 5.451, 5.451], "face": "(100)", "cells_in_the_ending": 1, "outer_planes_before_relaxing": "MgSe, MgSe at 2.7 Å", "on_the_relaxed_bare_face": "each element's outermost atom lies at a depth of 0.0 Å for Se and 0.2 Å for Mg", "hse06_gap_eV": 2.54, "r2scan_rvv10_gap_without_spin_orbit_coupling_eV": 2.47, "spin_orbit_coupling_included": true, "bare_ionisation_energy_eV": 5.5, "bare_electron_affinity_eV": 2.96}, "film": {"formula": "Ba3In2O6", "space_group": "I4/mmm", "lattice_lengths_A": [4.193, 4.193, 21.545], "face": "(001)", "cells_in_the_ending": 1, "outer_planes_before_relaxing": "O, Ba at 0.3 Å, In at 2.1 Å, O₂ at 2.5 Å", "on_the_relaxed_bare_face": "each element's outermost atom lies at a depth of 0.0 Å for O, 0.3 Å for Ba and 2.0 Å for In", "note": "The lattice lengths are the unstrained crystal's, and the bare levels the strained film's.", "hse06_gap_eV": 2.12, "r2scan_rvv10_gap_without_spin_orbit_coupling_eV": 1.33, "spin_orbit_coupling_included": true, "bare_ionisation_energy_eV": 5.1, "bare_electron_affinity_eV": 2.98}, "fit": "4 cells of Ba₃In₂O₆(001) on 5 of MgSe(100), with [100] along [01-3], in 74.3 Å² and 202 atoms; the film is strained by +2.8% and +2.8% in the plane and −1.9% along its normal", "values": {"valence_offset_eV": -1.72, "conduction_offset_eV": -2.14, "work_of_separation_J_per_m2": 0.87, "shortest_distance_across_A": 1.95, "interface_dipole_eV": -2.12, "alignment": "staggered (type II), with the lower conduction edge in Ba₃In₂O₆ and the higher valence edge in MgSe"}, "standard_errors": {"valence_offset_eV": 0.2, "conduction_offset_eV": 0.2, "interface_dipole_eV": 0.2}, "definitions": {"valence_offset_eV": "The film's valence edge less the substrate's.", "conduction_offset_eV": "The film's conduction edge less the substrate's.", "work_of_separation_J_per_m2": "The energy to part the interface into two relaxed slabs, with the film still strained.", "shortest_distance_across_A": "The shortest distance between an atom of the substrate and one of the film.", "interface_dipole_eV": "How far joining raises the film's levels against the substrate's, from where a common vacuum level puts them.", "standard_errors": "Rough allowances for tied endings, a field in a slab, charge in r²SCAN's bands or a semimetal's gap on the k-mesh. They aren't statistical, and leave out the method's own error."}, "search": ["the learned potential PET-MAD, with D3's dispersion, relaxed 32 placings, and has a work of separation of 1.04 J/m² for this one", "MgSe ends, before relaxing and in one cell of its face, in MgSe, MgSe at 2.7 Å", "Ba₃In₂O₆ ends, before relaxing and in one cell of its face, in O, Ba at 0.3 Å, In at 2.1 Å, O₂ at 2.5 Å"], "other_endings": [], "bonding": "shortest distance across 1.95 Å (O–Mg, the film's atom first); contacts within 1.17 times their covalent radii and 0.7 Å of both atoms' shortest: O–Mg 5.4 per nm² at 1.95 Å, Ba–Se 12.1 per nm² at 3.16–3.84 Å, Ba–Mg 1.3 per nm² at 3.37 Å", "structure": {"cell_A": [[3.854, 7.709, 0.0], [-7.709, 3.854, 0.0], [0.0, 0.0, 64.0]], "symbols": "Mg Se Mg Se Mg Se Mg Se Mg Se Mg Se Mg Se Mg Se Mg Se Mg Se Mg Se Mg Se Mg Se Mg Se Mg Se Mg Se Mg Se Mg Se Mg Se Mg Se Mg Se Mg Se Mg Se Mg Se Mg Se Mg Se Mg Se Mg Se Mg Se Mg Se Mg Se Mg Se Mg Se Mg Se Mg Se O Ba In O O Ba O O In Ba O O Ba In O O Ba O O In Ba O O Ba In O O Ba O O In Ba O O Ba In O O Ba O O In Ba O O Ba In O O Ba O O In Ba O O Ba In O O Ba O O In Ba O O Ba In O O Ba O O In Ba O O Ba In O O Ba O O In Ba O O Ba In O O Ba O O In Ba O O Ba In O O Ba O O In Ba O O Ba In O O Ba O O In Ba O O Ba In O O Ba O O In Ba O", "substrate_atoms": 70, "positions_from_the_learned_potential_A": [[-3.85, 7.71, 7.9], [-1.92, 5.77, 7.69], [-1.93, 5.78, 10.42], [-3.86, 7.71, 10.53], [-3.85, 7.71, 13.22], [-1.93, 5.78, 13.22], [-1.93, 5.78, 15.94], [-3.85, 7.71, 15.94], [-3.85, 7.71, 18.67], [-1.93, 5.78, 18.67], [-2.03, 5.79, 21.44], [-3.87, 7.77, 21.38], [-3.35, 3.08, 24.89], [-2.17, 5.28, 24.22], [-3.85, 11.56, 7.9], [-1.92, 9.63, 7.69], [-1.93, 9.64, 10.42], [3.85, 7.71, 10.53], [-3.85, 11.56, 13.22], [-1.93, 9.64, 13.22], [-1.93, 9.64, 15.94], [-3.85, 11.56, 15.94], [-3.85, 11.56, 18.67], [-1.93, 9.64, 18.67], [-1.93, 9.64, 21.38], [-7.64, 3.87, 21.38], [-4.34, 8.49, 24.89], [-1.92, 9.64, 24.22], [0.01, 3.85, 7.9], [-5.78, 5.77, 7.69], [-5.78, 5.78, 10.42], [-0.0, 3.85, 10.53], [0.0, 3.85, 13.22], [-5.78, 5.78, 13.22], [-5.78, 5.78, 15.94], [0.0, 3.85, 15.94], [0.0, 3.85, 18.67], [-5.78, 5.78, 18.67], [-5.67, 5.78, 21.44], [0.0, 3.86, 21.24], [-6.92, 4.35, 24.89], [-5.52, 6.29, 24.22], [0.01, 7.71, 7.9], [1.93, 5.77, 7.69], [1.93, 5.78, 10.42], [-0.0, 7.71, 10.53], [0.0, 7.71, 13.22], [1.93, 5.78, 13.22], [1.93, 5.78, 15.94], [0.0, 7.71, 15.94], [0.0, 7.71, 18.67], [1.93, 5.78, 18.67], [1.93, 5.89, 21.44], [-0.06, 7.69, 21.38], [0.0, 3.86, 23.7], [1.43, 6.03, 24.22], [-3.85, 3.85, 7.9], [-1.92, 1.92, 7.69], [-1.93, 1.93, 10.42], [-3.86, 3.85, 10.53], [-3.85, 3.85, 13.22], [-1.93, 1.93, 13.22], [-1.93, 1.93, 15.94], [-3.85, 3.85, 15.94], [-3.85, 3.85, 18.67], [-1.93, 1.93, 18.67], [-1.93, 1.82, 21.44], [-3.84, 3.79, 21.38], [-0.77, 7.22, 24.89], [-1.42, 1.68, 24.22], [-0.96, 6.75, 56.31], [-3.84, 5.78, 55.96], [-0.95, 6.74, 54.27], [-1.92, 4.82, 53.9], [-2.88, 7.7, 53.9], [-3.85, 5.78, 52.12], [-1.92, 4.81, 50.33], [-2.88, 7.7, 50.33], [-0.95, 6.74, 49.97], [-3.85, 5.78, 48.26], [-0.95, 6.74, 47.91], [-3.84, 5.78, 45.75], [-0.95, 6.74, 45.39], [1.94, 7.7, 43.69], [-2.88, 7.7, 43.32], [-1.92, 4.81, 43.32], [-0.95, 6.74, 41.54], [-2.88, 7.7, 39.77], [-1.92, 4.81, 39.77], [-3.84, 5.78, 39.4], [-0.95, 6.74, 37.69], [1.94, 7.7, 37.34], [-0.95, 6.74, 35.18], [-3.84, 5.78, 34.83], [-0.95, 6.74, 33.12], [-1.92, 4.81, 32.76], [-2.88, 7.7, 32.75], [-3.84, 5.78, 31.03], [-1.86, 4.83, 29.01], [-2.86, 7.66, 29.28], [-0.92, 6.79, 28.85], [1.94, 7.7, 27.14], [-0.79, 7.16, 26.81], [-2.88, 2.89, 56.31], [-1.92, 9.63, 55.96], [-2.88, 2.89, 54.27], [0.01, 8.67, 53.9], [-4.81, 3.85, 53.9], [-1.92, 9.63, 52.12], [0.01, 8.67, 50.33], [-4.81, 3.85, 50.33], [-2.88, 2.89, 49.97], [-1.92, 9.63, 48.26], [-2.88, 2.88, 47.91], [-1.92, 9.63, 45.75], [-2.88, 2.89, 45.39], [0.01, 3.85, 43.69], [-4.81, 3.85, 43.32], [0.01, 8.67, 43.32], [-2.88, 2.89, 41.54], [-4.81, 3.85, 39.77], [0.01, 8.67, 39.77], [-1.92, 9.63, 39.4], [-2.88, 2.89, 37.69], [0.01, 3.85, 37.34], [-2.88, 2.88, 35.18], [-1.92, 9.63, 34.83], [-2.88, 2.89, 33.12], [0.01, 8.67, 32.76], [-4.81, 3.85, 32.75], [-1.92, 9.63, 31.07], [0.06, 8.69, 29.28], [-4.83, 3.9, 29.28], [-2.92, 2.93, 28.85], [0.03, 3.85, 27.1], [-3.3, 3.06, 26.82], [-4.81, 8.67, 56.31], [0.01, 3.85, 55.96], [-4.81, 8.67, 54.27], [-5.77, 6.74, 53.9], [0.97, 5.78, 53.9], [0.01, 3.85, 52.12], [-5.77, 6.74, 50.33], [0.97, 5.78, 50.33], [-4.81, 8.67, 49.97], [0.01, 3.85, 48.26], [-4.81, 8.67, 47.91], [0.01, 3.85, 45.75], [-4.81, 8.67, 45.39], [-1.92, 9.63, 43.69], [0.97, 5.78, 43.32], [-5.77, 6.74, 43.32], [-4.81, 8.67, 41.54], [0.97, 5.78, 39.77], [-5.77, 6.74, 39.77], [0.01, 3.85, 39.4], [-4.81, 8.67, 37.69], [-1.92, 9.63, 37.34], [-4.81, 8.67, 35.18], [0.01, 3.85, 34.83], [-4.81, 8.67, 33.12], [-5.77, 6.74, 32.76], [0.98, 5.78, 32.75], [0.01, 3.85, 31.0], [-5.82, 6.73, 29.01], [0.99, 5.73, 29.01], [-4.77, 8.64, 28.85], [-1.92, 9.64, 27.4], [-4.42, 8.52, 26.81], [-6.74, 4.82, 56.31], [1.94, 7.71, 55.96], [-6.73, 4.82, 54.27], [-3.84, 10.6, 53.9], [-0.95, 1.92, 53.9], [1.94, 7.7, 52.12], [-3.84, 10.59, 50.33], [-0.95, 1.92, 50.33], [-6.74, 4.81, 49.97], [1.94, 7.71, 48.26], [-6.74, 4.81, 47.91], [1.94, 7.7, 45.75], [-6.74, 4.82, 45.39], [-3.84, 5.78, 43.69], [-0.95, 1.92, 43.32], [-3.84, 10.6, 43.32], [-6.74, 4.81, 41.54], [-0.95, 1.92, 39.77], [-3.84, 10.59, 39.77], [1.94, 7.7, 39.4], [-6.74, 4.81, 37.69], [-3.84, 5.77, 37.34], [-6.73, 4.81, 35.18], [1.94, 7.71, 34.83], [-6.73, 4.81, 33.12], [-3.84, 10.59, 32.76], [-0.95, 1.92, 32.75], [1.94, 7.71, 31.03], [-3.89, 10.57, 29.29], [-0.96, 1.98, 29.01], [-6.77, 4.78, 28.85], [-3.84, 5.78, 27.14], [-6.89, 4.42, 26.81]], "relaxed_positions_A": [[-3.85, 7.71, 7.9], [-1.92, 5.77, 7.69], [-1.93, 5.78, 10.42], [-3.86, 7.71, 10.53], [-3.85, 7.71, 13.22], [-1.93, 5.78, 13.22], [-1.93, 5.78, 15.94], [-3.85, 7.71, 15.94], [-3.85, 7.71, 18.67], [-1.93, 5.78, 18.67], [-2.03, 5.79, 21.43], [-3.87, 7.77, 21.41], [-3.37, 3.1, 24.87], [-2.17, 5.29, 24.26], [-3.85, 11.56, 7.9], [-1.92, 9.63, 7.69], [-1.93, 9.64, 10.42], [3.85, 7.71, 10.53], [-3.85, 11.56, 13.22], [-1.93, 9.64, 13.22], [-1.93, 9.64, 15.94], [-3.85, 11.56, 15.94], [-3.85, 11.56, 18.67], [-1.93, 9.64, 18.67], [-1.93, 9.64, 21.37], [-7.64, 3.87, 21.41], [-4.32, 8.47, 24.87], [-1.92, 9.64, 24.23], [0.01, 3.85, 7.9], [-5.78, 5.77, 7.69], [-5.78, 5.78, 10.42], [-0.0, 3.85, 10.53], [0.0, 3.85, 13.22], [-5.78, 5.78, 13.22], [-5.78, 5.78, 15.94], [0.0, 3.85, 15.94], [0.0, 3.85, 18.67], [-5.78, 5.78, 18.67], [-5.68, 5.78, 21.43], [0.0, 3.86, 21.25], [-6.94, 4.33, 24.87], [-5.53, 6.28, 24.26], [0.01, 7.71, 7.9], [1.93, 5.77, 7.69], [1.93, 5.78, 10.42], [-0.0, 7.71, 10.53], [0.0, 7.71, 13.22], [1.93, 5.78, 13.22], [1.93, 5.78, 15.94], [0.0, 7.71, 15.94], [0.0, 7.71, 18.67], [1.93, 5.78, 18.67], [1.93, 5.89, 21.43], [-0.06, 7.69, 21.41], [0.0, 3.86, 23.7], [1.44, 6.03, 24.26], [-3.85, 3.85, 7.9], [-1.92, 1.92, 7.69], [-1.93, 1.93, 10.42], [-3.86, 3.85, 10.53], [-3.85, 3.85, 13.22], [-1.93, 1.93, 13.22], [-1.93, 1.93, 15.94], [-3.85, 3.85, 15.94], [-3.85, 3.85, 18.67], [-1.93, 1.93, 18.67], [-1.93, 1.83, 21.43], [-3.84, 3.79, 21.41], [-0.75, 7.24, 24.86], [-1.43, 1.68, 24.26], [-0.96, 6.75, 56.31], [-3.84, 5.78, 55.96], [-0.95, 6.75, 54.26], [-1.92, 4.82, 53.89], [-2.88, 7.71, 53.89], [-3.85, 5.78, 52.11], [-1.92, 4.82, 50.33], [-2.88, 7.71, 50.33], [-0.96, 6.74, 49.96], [-3.85, 5.78, 48.25], [-0.96, 6.74, 47.9], [-3.85, 5.78, 45.74], [-0.96, 6.75, 45.39], [1.94, 7.71, 43.68], [-2.88, 7.71, 43.32], [-1.92, 4.82, 43.31], [-0.96, 6.75, 41.54], [-2.88, 7.71, 39.76], [-1.92, 4.82, 39.76], [-3.85, 5.78, 39.4], [-0.96, 6.75, 37.69], [1.94, 7.71, 37.33], [-0.95, 6.74, 35.18], [-3.85, 5.78, 34.82], [-0.95, 6.75, 33.11], [-1.92, 4.82, 32.75], [-2.88, 7.71, 32.75], [-3.84, 5.78, 31.0], [-1.87, 4.83, 29.03], [-2.86, 7.66, 29.3], [-0.92, 6.79, 28.84], [1.94, 7.71, 27.14], [-0.78, 7.17, 26.81], [-2.88, 2.9, 56.31], [-1.92, 9.64, 55.96], [-2.88, 2.89, 54.26], [0.01, 8.67, 53.89], [-4.81, 3.85, 53.89], [-1.92, 9.64, 52.11], [0.01, 8.67, 50.33], [-4.81, 3.85, 50.33], [-2.88, 2.89, 49.96], [-1.92, 9.64, 48.25], [-2.88, 2.89, 47.9], [-1.92, 9.63, 45.74], [-2.88, 2.89, 45.39], [0.01, 3.85, 43.68], [-4.81, 3.85, 43.32], [0.01, 8.67, 43.31], [-2.88, 2.89, 41.54], [-4.81, 3.85, 39.76], [0.01, 8.67, 39.76], [-1.92, 9.64, 39.4], [-2.88, 2.89, 37.69], [0.01, 3.85, 37.33], [-2.88, 2.89, 35.18], [-1.92, 9.64, 34.82], [-2.88, 2.89, 33.11], [0.01, 8.67, 32.75], [-4.81, 3.86, 32.75], [-1.92, 9.64, 31.05], [0.06, 8.7, 29.3], [-4.83, 3.9, 29.3], [-2.92, 2.93, 28.84], [0.02, 3.85, 27.07], [-3.31, 3.06, 26.81], [-4.81, 8.68, 56.31], [0.01, 3.86, 55.96], [-4.81, 8.68, 54.26], [-5.77, 6.75, 53.89], [0.97, 5.78, 53.89], [0.01, 3.85, 52.11], [-5.77, 6.74, 50.33], [0.97, 5.78, 50.33], [-4.81, 8.67, 49.96], [0.01, 3.86, 48.25], [-4.81, 8.67, 47.9], [0.01, 3.85, 45.74], [-4.81, 8.67, 45.39], [-1.92, 9.64, 43.68], [0.97, 5.78, 43.32], [-5.77, 6.75, 43.31], [-4.81, 8.67, 41.54], [0.97, 5.78, 39.76], [-5.77, 6.74, 39.76], [0.01, 3.85, 39.4], [-4.81, 8.67, 37.69], [-1.92, 9.63, 37.33], [-4.81, 8.67, 35.18], [0.01, 3.86, 34.82], [-4.81, 8.67, 33.11], [-5.77, 6.74, 32.75], [0.97, 5.78, 32.75], [0.01, 3.85, 30.95], [-5.82, 6.73, 29.03], [0.98, 5.73, 29.03], [-4.77, 8.64, 28.84], [-1.92, 9.64, 27.39], [-4.39, 8.51, 26.81], [-6.74, 4.82, 56.31], [1.94, 7.71, 55.96], [-6.74, 4.82, 54.26], [-3.84, 10.6, 53.89], [-0.96, 1.93, 53.89], [1.93, 7.71, 52.11], [-3.85, 10.6, 50.33], [-0.95, 1.93, 50.33], [-6.74, 4.82, 49.96], [1.93, 7.71, 48.25], [-6.74, 4.82, 47.9], [1.94, 7.71, 45.74], [-6.74, 4.82, 45.39], [-3.85, 5.78, 43.68], [-0.95, 1.93, 43.32], [-3.84, 10.6, 43.31], [-6.74, 4.82, 41.54], [-0.95, 1.93, 39.76], [-3.85, 10.6, 39.76], [1.94, 7.71, 39.4], [-6.74, 4.82, 37.69], [-3.85, 5.78, 37.33], [-6.74, 4.82, 35.18], [1.94, 7.71, 34.82], [-6.74, 4.82, 33.11], [-3.84, 10.6, 32.75], [-0.95, 1.93, 32.75], [1.94, 7.71, 31.0], [-3.89, 10.57, 29.3], [-0.97, 1.98, 29.03], [-6.77, 4.78, 28.84], [-3.85, 5.78, 27.14], [-6.91, 4.4, 26.81]], "largest_force_eV_per_A": 0.032}, "notes_on_the_results": {"warnings": ["The slab of MgSe carries a field, by which its levels are put 0.12 eV higher at the interface than in its middle. The values are less sure for that.", "In r²SCAN's narrower gaps the two crystals' bands overlap, so charge that passes between them may make the offsets too small."]}, "run_times": ["structure search with the learned potential PET-MAD and D3 (202 atoms): 425 s on 16 vCPUs (AMD EPYC).", "r²SCAN+rVV10 potentials and edges of a bulk crystal in our DFT code, 2 runs (2 to 11 atoms): 5 to 12 s each on 16 vCPUs (AMD EPYC).", "HSE06 band edges of a bulk crystal in our DFT code, 2 runs (2 to 11 atoms): 6 to 8 s each on 16 vCPUs (AMD EPYC).", "r²SCAN+rVV10 relaxation of a slab in our DFT code, 3 runs (70 to 202 atoms): 69 to 771 s each on 16 vCPUs (Intel Xeon).", "r²SCAN+rVV10 single point of a slab in our DFT code (202 atoms): 422 s on 60 vCPUs (Intel Xeon).", "r²SCAN+rVV10 single point of a slab in our DFT code, 2 runs (70 to 132 atoms): 164 to 285 s each on 16 vCPUs (Intel Xeon)."]}